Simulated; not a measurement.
{"title": "Diffusion of Fe through hexagonal MoC, as an interstitial", "series": ["Fe in conducting carbides, between the sites", "Guests in hexagonal MoC, between the sites"], "method": "Plane-wave PAW DFT in our DFT code, in a neutral periodic cell of the ideal crystal, of fixed size, at 0 K, with no zero-point energy or spin–orbit coupling. The learned potential PET-OMat-S 1.0 proposed starting structures, and gives none of the values. r²SCAN relaxed them with quicker settings: a 2×2×2 k-mesh, a smearing of 0.2 eV, coarser grids, larger cores for a host's late metals, and plane waves that fade out around 390 eV. r²SCAN's energies are single points at those structures, on a 6×6×6 mesh (interpolated from a coarser one) with that cutoff at 510 eV and a search for lower electronic and magnetic states, and are extrapolated from a smearing of 0.1 eV to none. PBEsol, RPBE and optB86b-vdW gave single points on the coarse mesh, with spin only where r²SCAN has moments and with those structures stretched to each one's own lattice, and take r²SCAN's correction for the mesh.", "search": "The potential found 5 forms and tried 37 paths between them. r²SCAN then made 13 relaxations, screened the saddles that could matter by single points, and made 18 climbing-image elastic bands, from bent starts. No saddle's vibrations were calculated. The search lets the guest push out a host atom that stays near, but adds no other defect to the ideal crystal. This is diffusion through the perfect lattice, while in a real film grain boundaries are often much faster.", "definitions": "The migration barrier is the highest saddle of the lowest path found on which the guest can travel without end, over the defect's lowest form. The highest saddle over the guest's own element is the solution energy plus the barrier. The guest comes from body-centred cubic Fe, whose atoms' moments, in μB, are 2.6 in r²SCAN, 2.1 in PBEsol, 2.2 in RPBE and 2.1 in optB86b-vdW. The host's formation energy takes its carbon from diamond. A relaxation volume is by how much the defect would swell the crystal at a fixed shape (which the bulk modulus also assumes), and directions are on the conventional cell's three axes.", "known_errors": "Interstitials' barriers in compounds haven't been checked against measurements. In tests, a final mesh 1.6 times as dense moved 9 barriers by 0.01 eV on average (0.4% of their size, and 0.03 eV at most), and 21 vacancies' formation energies by 0.03 eV on average (1.4% of their size, and 0.13 eV at most). Cells of twice the size moved 14 barriers by 0.09 eV on average (3.0% of their size, and 0.39 eV at most), and 12 vacancies' formation energies by 0.07 eV on average (2.3% of their size, and 0.29 eV at most). VASP in our DFT code's place moved 7 barriers by 0.01 eV on average (0.3% of their size, and 0.02 eV at most), and 4 vacancies' formation energies by 0.01 eV on average (0.3% of their size, and 0.02 eV at most). The search can miss a lower path or form. Of 53 routes that a test searched again, twice as hard and with other potentials, 4 ended with a saddle or a resting form over 0.1 eV lower, and 2 with one that much higher, by up to 23% of the barrier. ", "host": {"name": "hexagonal MoC", "structure": "WC type", "space_group": "P-6m2 (187)", "r²SCAN lattice constants, Å": [2.912, 2.912, 2.817], "r²SCAN bulk modulus, GPa": 365, "supercell": "128 sites, at least 11.27 Å from their images", "formation energy, eV per atom": {"r²SCAN": -0.21, "PBEsol": -0.22, "RPBE": -0.18, "optB86b-vdW": -0.22}, "r²SCAN mean Bader charges, e": {"Mo": 1.34, "C": -1.34}, "r²SCAN chemical potentials, in eV from the pure elements'": {"Mo-rich": {"Mo": 0.0, "C": -0.43}, "C-rich": {"Mo": -0.43, "C": 0.0}}}, "values": {"migration barrier, eV": {"r²SCAN": 1.61, "PBEsol": 1.43, "RPBE": 1.47, "optB86b-vdW": 1.55}, "solution energy, eV": {"r²SCAN": 5.93, "PBEsol": 5.46, "RPBE": 5.5, "optB86b-vdW": 5.42}, "highest saddle over the guest's own element, eV": {"r²SCAN": 7.54, "PBEsol": 6.89, "RPBE": 6.97, "optB86b-vdW": 6.96}, "directions": "That barrier is for travel within the (0 0 1) plane or any equivalent.", "migration barrier in all three dimensions (an upper bound), eV": {"r²SCAN": 3.48, "PBEsol": 3.88, "RPBE": 3.59, "optB86b-vdW": 3.73}, "agreement": "r²SCAN, PBEsol, RPBE and optB86b-vdW put the migration barrier from 1.43 to 1.61 eV, a spread of 11% of r²SCAN's value."}, "rates": {"about": "Each is log₁₀ of a rate in s⁻¹, as ν exp(−E/kT) with that functional's energy. ν is 8.1 THz, the frequency in a sine-shaped well of the limiting hop's r²SCAN height, length and mass. That leaves out the entropy and the number of equivalent hops, which can add two or more decades, and an error of 0.1 eV is 0.75 decades at 400 °C.", "one interstitial's passages over the highest saddle": {"100 °C": {"r²SCAN": -8.8, "PBEsol": -6.4, "RPBE": -6.9, "optB86b-vdW": -8.0}, "400 °C": {"r²SCAN": 0.9, "PBEsol": 2.2, "RPBE": 1.9, "optB86b-vdW": 1.3}, "800 °C": {"r²SCAN": 5.4, "PBEsol": 6.2, "RPBE": 6.0, "optB86b-vdW": 5.7}}}, "the lowest form, in r²SCAN": {"form": "The guest lies off the sites, 1.48 Å from the nearest.", "guest's nearest atoms' distances, Å": {"C": [1.75, 1.9, 1.9], "Mo": [2.27, 2.27, 2.27, 2.27]}, "guest's Bader charge, e": -0.02, "guest's Bader volume, Å³": 8.3, "guest's moment, μB": 0.0, "relaxation volume, Å³": 14.1, "atoms around the guest (x y z from it, Å)": "C 1.51 0.88 0.00; C -0.25 -1.89 0.00; C -1.76 0.73 0.00; Mo 1.34 -1.04 1.50; Mo 1.34 -1.04 -1.50; Mo -0.24 1.69 1.50; Mo -0.24 1.69 -1.50; Mo -1.72 -0.99 1.44; Mo -1.72 -0.99 -1.44; C 1.29 0.75 2.82; C 1.29 0.75 -2.82; C 2.75 -1.81 0.00; C -0.19 3.29 0.00; C -0.17 -1.81 2.83; C -0.18 -1.81 -2.83; C -1.66 0.76 2.83; C -1.66 0.76 -2.83"}, "the highest saddle, in r²SCAN": {"on a hop in which": "an atom of C moves 1.64 Å and the guest moves 1.24 Å", "guest's nearest atoms' distances, Å": {"C": [1.92], "Mo": [2.26, 2.26, 2.28, 2.28]}, "guest's Bader charge, e": 0.04, "guest's Bader volume, Å³": 9.5, "guest's moment, μB": 1.43, "relaxation volume, Å³": 12.8, "atoms around the guest (x y z from it, Å)": "C 0.32 1.89 0.00; Mo -1.19 1.12 -1.56; Mo -1.19 1.12 1.56; Mo 0.46 -1.67 -1.48; Mo 0.46 -1.67 1.48; C -2.50 0.20 0.00; Mo 1.86 0.97 -1.46; Mo 1.86 0.97 1.46; C -1.01 -2.38 0.00; C 0.39 0.14 -2.83; C 0.39 0.14 2.84; C -1.02 2.75 0.00; C 1.87 -2.42 0.00; C 1.75 2.66 0.00; Mo -2.49 -1.51 -1.41; Mo -2.49 -1.51 1.41; C 3.28 0.16 0.00"}, "path": {"about": "Energies here are r²SCAN's with the quicker settings, over form A, which is the lowest with the final ones. These hops can be repeated without end, and each round advances the guest by 2.52 Å along [1 2 0] on average.", "forms": {"A": {"energy, eV": 0.0, "form": "The guest lies off the sites, 1.48 Å from the nearest."}, "B": {"energy, eV": 1.35, "form": "The guest lies off the sites, 0.94 Å from the nearest. Empty or shared site: C (0.9 Å from the guest). An atom of C (2.2 Å from the guest) lies off the sites, 1.56 Å from an atom of C."}}, "hops": [{"from": "A", "to": "B", "in which": "the guest moves 2.13 Å and an atom of C moves 1.53 Å", "top, eV": 1.63}, {"from": "B", "to": "A", "in which": "an atom of C moves 1.55 Å", "top, eV": 1.46}]}, "run_times": ["r²SCAN relaxation of the perfect supercell, in our DFT code (128 atoms): 54 s on 16 vCPUs (AMD EPYC).", "r²SCAN single points at the full cutoff, on the fine mesh with a search for lower electronic states, and on the coarse mesh, in our DFT code (128 atoms): 853 s on 16 vCPUs (AMD EPYC).", "single points in PBEsol, RPBE, optB86b-vdW, in our DFT code (128 atoms): 249 s on 8 vCPUs (AMD EPYC).", "relaxations of a reference crystal or molecule in each functional, in our DFT code, 8 runs (1 to 8 atoms): 5 to 45 s each on 8 vCPUs (AMD EPYC).", "a search for forms and paths with the learned potential PET-OMat-S 1.0, which only proposes structures (129 atoms): 1,034 s on 8 vCPUs (AMD EPYC).", "a stretch of the search for the lowest path, which is many r²SCAN relaxations and elastic bands, in our DFT code (129 atoms): 1,290 s on one H100.", "r²SCAN single points at the full cutoff, on the fine mesh with a search for lower electronic states, and on the coarse mesh, in our DFT code, 6 runs (129 atoms): 29 to 49 s each on one H100.", "single points in PBEsol, RPBE, optB86b-vdW, in our DFT code (129 atoms): 122 s on one H100."]}